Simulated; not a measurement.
{"formula": "SrLaSi2", "space_group": "Cmcm", "property": "plasma frequency and Fermi velocity", "method": {"name": "r²SCAN", "program": "The DFT code and BoltzTraP2 26.3.1", "known_error": "In our tests on 28 metals, its plasma frequencies missed the measured ones by 13% in the median and were mostly too high, most of all in the magnets Fe and FeSn, at 1.7 and 2.6 times the measured."}, "notes": ["BoltzTraP2 interpolated the bands from 391 irreducible k-points. The sums over the Fermi surface are at 300 K, without spin–orbit coupling, averaged over magnetic domains. The plasma frequency is Drude's, unscreened. All electrons are taken to have one mean free path λ, which isn't calculated. Correlations that make electrons heavier are left out.", "These are the figures of the magnetic order that is given, and can change much with that order.", "The remaining notes are on the crystal's structure and ground state.", "r²SCAN can give a metal moments that are too large, or that the real one lacks, and can choose the wrong order."], "values": {"plasma_frequency_eV": 2.08, "rms_fermi_velocity_1e5_m_per_s": 4.19, "resistivity_times_mean_free_path_1e-16_ohm_m2": 49.4, "lowest_plasma_frequency_eV": 1.83, "highest_plasma_frequency_eV": 2.48, "resistivity_times_mean_free_path_along_best_axis_1e-16_ohm_m2": 37.3, "resistivity_times_mean_free_path_along_worst_axis_1e-16_ohm_m2": 59.6}, "structure": {"cell": {"a": 4.622, "b": 14.135, "c": 6.697}, "sites": [["Sr", "4c", 0, 0.2238, 0.25], ["La", "4c", 0, 0.9503, 0.25], ["Si", "8f", 0, 0.4184, 0.5674]], "relaxed_in": "r²SCAN", "starting_structure": "a guess, made by putting other elements into another crystal's structure, and relaxing or resizing it with learned potentials"}, "ground_state": {"method": "r²SCAN", "program": "dft", "energy_above_hull_meV_per_atom": 0, "magnetic_order": "antiferromagnetic"}, "notes_on_the_results": {"notes": ["The plasma frequency is 2.48 eV along c, 1.86 along a and 1.83 along b, with a root mean square of 2.08. On their own k-mesh, these sums have 0.26 states per eV and atom at the Fermi level.", "The resistivity times λ is 37.3 × 10⁻¹⁶ Ω m² along c, 58.4 along a and 59.6 along b, with a harmonic mean of 49.4."]}, "run_times": {"this_property": ["r²SCAN single point with band energies, 5 runs (16 atoms, 200 k-points, spin-polarised): from 40 s (bands at 56 k-points) to 76 s (bands at 391 k-points) on 16 vCPUs (AMD EPYC), summing to 5.1 min.", "BoltzTraP2, band interpolation and Boltzmann transport, 3 runs (16 atoms): from 4 s (18 bands, 144 irreducible k-points) to 5 s (16 bands, 56 irreducible k-points) on 4 vCPUs (Intel Xeon), summing to 13 s.", "Together these used 82 vCPU-minutes."]}}